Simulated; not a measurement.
{"material": "P6₃/mcm Ti₅Si₃(0001) on Fd-3m Si(111)", "family": "metals on semiconductors and insulators", "design": {"substrate": "Si", "film": "Ti5Si3", "fit": 1}, "method": "One abrupt interface between two stoichiometric slabs in vacuum, at 0 K, with the film strained to the substrate. Indices are on the axes of each space group's standard setting. Each crystal was relaxed beforehand in r²SCAN+rVV10 in VASP. The learned potential PET-MAD ranked its faces and endings, and with D3 chose the arrangement, and but for magnetic metals and some other magnets set the film's thinning and inner displacements and each slab's far face, which DFT holds as they are. r²SCAN+rVV10 in our DFT code (PAW, 480 eV, dipole correction) relaxed up to 6 Å on each side of the interface, and the same atoms of each slab alone, for up to three pairs of endings. The values are those of the pair with the highest work of separation less the cost of its two cuts, which is the potential's less what the bare slabs gain in DFT. Band edges are those of the unstrained bulk crystals in HSE06, plus any spin–orbit shift from r²SCAN in VASP, lined up by the atoms' potentials in each slab's middle, and followed to the interface along any field there.", "check_against_measurements": {"summary": "The barriers were compared with published measurements on 249 pairs, whatever face was measured and with a pair's two barriers related by its measured gap, and were 0.45 eV off for electrons and 0.53 for holes (root mean square), with the largest misses on wide gaps. Their differences between two substrates under one metal beat predicting none, though for electrons only narrowly without the gaps of over 5 eV, but those between two metals on one substrate didn't: they were 0.44 eV off against 0.38, though 70% of those measured at 0.2 eV or more had the right sign. The works were compared with those of 62 pairs, mostly from liquid drops on ceramics or glass and then raised by 28% (the median by which the solid metals' calculated surface energies exceed their liquids' measured surface tensions), and were 0.76 J/m² too high on average, most of all on nitrides, SiC and diamond, and their differences were worse than predicting none (1.04 against 0.54 J/m²). The dipole is unchecked. Where two metals' barriers were calculated to differ by 0.65 eV or more, the measured difference was typically a third of that, so a ranking of metals is the calculation's, and may not hold in real contacts. The 25 electron barriers that were calculated at 0.6 eV or less, with 1.5 eV or more for holes, were 0.5 eV too low on average. About a fifth of the library was added after this comparison: most of its magnets, ordered alloys and semimetals, every crystal of over 24 atoms, and those with Pr, Nd or a noble gas. Eleven electron barriers with those metals, seven of them Cr's, were then 0.77 eV off, or 0.43 without Cr on BN, which was 2.2 eV too low. Three more were stopped unfinished.", "properties": {"electron barrier": {"bar": "missed, with an error in a change of substrate of 0.63 eV, against a bar of 0.40 and 1.31 for predicting no change", "least_change_taken_as_resolved": "0.65 eV"}, "hole barrier": {"bar": "missed, with an error in a change of substrate of 0.80 eV, against a bar of 0.40 and 1.71 for predicting no change", "least_change_taken_as_resolved": "0.8 eV"}}, "failed": {"a barrier's change between two metals on one substrate": "an error of 0.44 eV, against a bar of 0.40 and 0.38 for predicting no change", "work of separation": "an error in a change of 1.04 J/m², against a bar of 0.45 and 0.54 for predicting no change"}}, "warnings": ["Nothing tests how far the two crystals would react in time, or whether this interface could be grown. Other faces, endings or oxygen contents can give very different values."], "caution": "Some of these results are doubtful; see the notes after them.", "substrate": {"formula": "Si", "space_group": "Fd-3m", "lattice_lengths_A": [5.431, 5.431, 5.431], "face": "(111)", "cells_in_the_ending": 1, "outer_planes_before_relaxing": "Si, Si at 0.8 Å", "hse06_gap_eV": 1.12, "r2scan_rvv10_gap_without_spin_orbit_coupling_eV": 0.72, "spin_orbit_coupling_included": false}, "film": {"formula": "Ti5Si3", "space_group": "P6_3/mcm", "lattice_lengths_A": [7.44, 7.44, 5.104], "face": "(0001)", "cells_in_the_ending": 1, "outer_planes_before_relaxing": "Ti₂, Ti₃Si₃ at 1.3 Å, Ti₂ at 2.6 Å", "on_the_relaxed_bare_face": "each element's outermost atom lies at a depth of 0.0 Å for Ti and 1.1 Å for Si", "note": "The lattice lengths are the unstrained crystal's, and the bare levels the strained film's.", "bare_work_function_eV": 3.03}, "fit": "1 cell of Ti₅Si₃(0001) on 4 of Si(111), with [2-1-10] along [10-1], in 51.1 Å² and 108 atoms; the film is strained by +3.2% and +3.2% in the plane and −1.2% along its normal", "values": {"electron_barrier_eV": 0.38, "hole_barrier_eV": 0.74, "shortest_distance_across_A": 2.38}, "standard_errors": {}, "definitions": {"electron_barrier_eV": "The substrate's conduction edge less the Fermi level.", "hole_barrier_eV": "The Fermi level less the substrate's valence edge.", "shortest_distance_across_A": "The shortest distance between an atom of the substrate and one of the film."}, "search": ["the learned potential PET-MAD, with D3's dispersion, relaxed 32 placings of 3 pairs of endings, and has a work of separation of 3.46 J/m² for this one", "Si ends, before relaxing and in one cell of its face, in Si, Si at 0.8 Å", "Ti₅Si₃ ends, before relaxing and in one cell of its face, in Ti₂, Ti₃Si₃ at 1.3 Å, Ti₂ at 2.6 Å", "the far face of Si, away from the interface, is capped with hydrogen, which the count of atoms includes"], "bonding": "shortest distance across 2.38 Å (Ti–Si, the film's atom first); contacts within 1.17 times their covalent radii and 0.7 Å of both atoms' shortest: Ti–Si 31.3 per nm² at 2.38–2.92 Å", "structure": {"cell_A": [[7.681, 0.0, 0.0], [-3.84, 6.652, 0.0], [0.0, 0.0, 50.4]], "symbols": "Si Si Si Si Si Si Si Si Si Si Si Si Si Si Si Si H Si Si Si Si Si Si Si Si Si Si Si Si Si Si Si Si H Si Si Si Si Si Si Si Si Si Si Si Si Si Si Si Si H Si Si Si Si Si Si Si Si Si Si Si Si Si Si Si Si H Ti Ti Ti Si Si Si Ti Ti Ti Ti Ti Si Si Si Ti Ti Ti Ti Ti Si Si Si Ti Ti Ti Ti Ti Si Si Si Ti Ti Ti Ti Ti Si Si Si Ti Ti", "substrate_atoms": 68, "positions_from_the_learned_potential_A": [[0.01, 0.0, 8.44], [1.93, 1.11, 9.2], [1.93, 1.11, 11.55], [0.01, 2.22, 12.33], [-0.0, 2.22, 14.67], [0.0, 0.0, 15.46], [0.0, 0.0, 17.81], [1.92, 1.11, 18.59], [1.92, 1.11, 20.94], [0.0, 2.22, 21.73], [0.0, 2.22, 24.08], [0.0, 0.0, 24.86], [3.83, 6.65, 27.26], [1.91, 1.11, 28.05], [1.98, 1.1, 30.43], [0.06, 2.29, 31.09], [0.01, 0.01, 6.95], [-1.91, 3.33, 8.44], [0.01, 4.44, 9.2], [0.01, 4.44, 11.55], [-1.91, 5.55, 12.33], [-1.92, 5.54, 14.67], [-1.92, 3.33, 15.46], [-1.92, 3.33, 17.81], [-0.0, 4.43, 18.59], [-0.0, 4.43, 20.94], [-1.92, 5.54, 21.73], [-1.92, 5.54, 24.08], [-1.92, 3.33, 24.86], [5.71, 3.3, 27.2], [-0.0, 4.43, 27.76], [-0.01, 4.44, 30.02], [-1.9, 5.44, 31.1], [-1.91, 3.33, 6.95], [3.85, 0.0, 8.44], [5.77, 1.11, 9.2], [5.77, 1.11, 11.55], [3.85, 2.22, 12.33], [3.84, 2.22, 14.67], [3.84, 0.0, 15.46], [3.84, 0.0, 17.81], [5.76, 1.11, 18.59], [5.76, 1.11, 20.94], [3.84, 2.22, 21.73], [3.84, 2.22, 24.08], [3.84, 0.0, 24.86], [3.83, 0.04, 27.2], [5.75, 1.1, 28.05], [5.72, 1.17, 30.43], [3.83, 2.21, 31.45], [3.85, 0.01, 6.95], [1.93, 3.33, 8.44], [3.85, 4.44, 9.2], [3.85, 4.44, 11.55], [1.93, 5.55, 12.33], [1.92, 5.54, 14.67], [1.92, 3.33, 15.46], [1.92, 3.33, 17.81], [3.84, 4.43, 18.59], [3.84, 4.43, 20.94], [1.92, 5.54, 21.73], [1.92, 5.54, 24.08], [1.92, 3.33, 24.86], [1.96, 3.3, 27.2], [3.84, 4.43, 28.06], [3.79, 4.38, 30.44], [1.8, 5.57, 31.1], [1.93, 3.33, 6.95], [1.97, 2.21, 43.35], [4.76, 3.82, 43.35], [4.76, 0.61, 43.35], [-0.88, 2.21, 43.45], [-1.49, 6.29, 43.45], [2.35, 4.78, 43.45], [3.83, 6.64, 42.45], [-0.01, 4.43, 42.45], [5.73, 2.21, 40.98], [2.88, 0.57, 40.98], [2.88, 3.86, 40.98], [0.8, 2.21, 41.02], [-2.34, 4.84, 41.02], [1.5, 6.24, 41.02], [-0.01, 4.43, 39.78], [3.83, 6.64, 39.78], [1.91, 2.2, 38.5], [4.78, 3.87, 38.51], [4.79, 0.55, 38.5], [-0.84, 2.21, 38.5], [-1.52, 6.26, 38.5], [2.32, 4.82, 38.5], [3.83, 6.64, 37.25], [-0.01, 4.43, 37.25], [5.73, 2.21, 36.0], [2.88, 0.56, 36.0], [2.88, 3.86, 36.0], [0.82, 2.19, 35.98], [-2.37, 4.82, 35.98], [1.51, 6.26, 35.98], [-0.01, 4.43, 34.8], [3.83, 6.65, 34.7], [1.86, 2.2, 33.44], [4.81, 3.93, 33.43], [4.83, 0.51, 33.43], [-0.84, 2.21, 33.55], [-1.52, 6.25, 33.54], [2.32, 4.82, 33.55], [3.83, 6.65, 32.11], [-0.01, 4.43, 32.42]], "relaxed_positions_A": [[0.01, 0.0, 8.44], [1.93, 1.11, 9.2], [1.93, 1.11, 11.55], [0.01, 2.22, 12.33], [0.0, 2.22, 14.67], [0.0, 0.0, 15.46], [0.0, 0.0, 17.81], [1.92, 1.11, 18.59], [1.92, 1.11, 20.94], [0.0, 2.22, 21.73], [0.0, 2.22, 24.08], [0.0, 0.0, 24.86], [3.84, 6.65, 27.25], [1.92, 1.09, 28.06], [2.0, 1.07, 30.44], [0.13, 2.29, 31.12], [0.01, 0.01, 6.95], [-1.91, 3.33, 8.44], [0.01, 4.44, 9.2], [0.01, 4.44, 11.55], [-1.91, 5.55, 12.33], [-1.92, 5.54, 14.67], [-1.92, 3.33, 15.46], [-1.92, 3.33, 17.81], [0.0, 4.43, 18.59], [0.0, 4.43, 20.94], [-1.92, 5.54, 21.73], [-1.92, 5.54, 24.08], [-1.92, 3.33, 24.86], [5.71, 3.31, 27.21], [-0.0, 4.43, 27.78], [-0.01, 4.43, 30.05], [-1.92, 5.38, 31.12], [-1.91, 3.33, 6.95], [3.85, 0.0, 8.44], [5.77, 1.11, 9.2], [5.77, 1.11, 11.55], [3.85, 2.22, 12.33], [3.84, 2.22, 14.67], [3.84, 0.0, 15.46], [3.84, 0.0, 17.81], [5.76, 1.11, 18.59], [5.76, 1.11, 20.94], [3.84, 2.22, 21.73], [3.84, 2.22, 24.08], [3.84, 0.0, 24.86], [3.85, 0.05, 27.21], [5.77, 1.12, 28.06], [5.74, 1.2, 30.44], [3.83, 2.21, 31.46], [3.85, 0.01, 6.95], [1.93, 3.33, 8.44], [3.85, 4.44, 9.2], [3.85, 4.44, 11.55], [1.93, 5.55, 12.33], [1.92, 5.54, 14.67], [1.92, 3.33, 15.46], [1.92, 3.33, 17.81], [3.84, 4.43, 18.59], [3.84, 4.43, 20.94], [1.92, 5.54, 21.73], [1.92, 5.54, 24.08], [1.92, 3.33, 24.86], [1.96, 3.29, 27.21], [3.82, 4.44, 28.06], [3.76, 4.38, 30.44], [1.78, 5.62, 31.12], [1.93, 3.33, 6.95], [1.98, 2.22, 43.39], [4.77, 3.82, 43.4], [4.76, 0.61, 43.39], [-0.88, 2.21, 43.5], [-1.49, 6.3, 43.49], [2.35, 4.78, 43.5], [3.83, 6.65, 42.5], [-0.01, 4.43, 42.5], [5.73, 2.21, 41.02], [2.89, 0.57, 41.02], [2.89, 3.86, 41.02], [0.8, 2.21, 41.06], [-2.33, 4.84, 41.06], [1.51, 6.24, 41.06], [-0.01, 4.43, 39.82], [3.83, 6.65, 39.82], [1.92, 2.21, 38.55], [4.79, 3.88, 38.55], [4.8, 0.55, 38.55], [-0.84, 2.21, 38.55], [-1.51, 6.26, 38.55], [2.33, 4.82, 38.55], [3.83, 6.65, 37.29], [-0.01, 4.43, 37.3], [5.74, 2.22, 36.05], [2.88, 0.56, 36.05], [2.88, 3.86, 36.05], [0.82, 2.2, 36.01], [-2.35, 4.83, 36.01], [1.52, 6.26, 36.01], [-0.01, 4.43, 34.84], [3.83, 6.65, 34.73], [1.84, 2.22, 33.48], [4.83, 3.94, 33.48], [4.82, 0.49, 33.48], [-0.85, 2.21, 33.54], [-1.5, 6.27, 33.55], [2.33, 4.81, 33.55], [3.83, 6.65, 32.12], [-0.01, 4.43, 32.43]], "largest_force_eV_per_A": 0.012}, "notes_on_the_results": {"warnings": ["Alone, the slab of Si has states deep in its gap, as a face that isn't fully reconstructed does. Its bare levels, the dipole and the work may therefore be far from a real surface's, and so may the line-up where the crystals hardly bond."]}, "run_times": ["structure search with the learned potential PET-MAD and D3 (108 atoms): 214 s on 16 vCPUs (AMD EPYC).", "r²SCAN+rVV10 potentials and edges of a bulk crystal in our DFT code (2 atoms): 5 s on 16 vCPUs (Intel Xeon).", "HSE06 band edges of a bulk crystal in our DFT code (2 atoms): 6 s on 16 vCPUs (Intel Xeon).", "r²SCAN+rVV10 relaxation of a slab in our DFT code, 7 runs (40 to 108 atoms): 91 to 622 s each on 16 vCPUs (Intel Xeon).", "r²SCAN+rVV10 single point of a slab in our DFT code, 7 runs (40 to 108 atoms): 63 to 591 s each on 16 vCPUs (Intel Xeon)."]}